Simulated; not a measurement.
{"series": "Adsorption of the hydrides of Si, P, S and Cl on Pt(111), with a quarter layer of O in fcc hollows (2×2)", "what_changes": "the element", "about": "These values are gathered from the members' own records, and the series may have further members that aren't given here. A pair of members is compared in the methods that have both. The methods disagree on it if two put it in opposite orders, each by more than any stated margin, and it's otherwise too close to tell if one is within that margin. Signs are counted likewise. A percentage is null where the mean size is within the margin. Agreement between methods doesn't show that they're right.", "quantities": [{"quantity": "adsorption energy, in eV", "methods_and_checks": ["Plane-wave PAW DFT, with one adsorbate in a periodic slab's cell. A learned potential proposed the poses, r²SCAN+rVV10 relaxed the best, and the other functionals took its lowest structure, which they relaxed again on metals and left as it was elsewhere, so another form may be lower in them. Each value is for the lowest structure found in which the adsorbate stays whole, counted from the clean slab and the free adsorbate, and is negative for binding. A member that reacted in every start, or in effect in its lowest structure, is missing. Reactions weren't searched for and no barrier was calculated, so a member with no remark on a lower product may be only metastable too. Members can also differ in their cell, as each one's coverage shows, and unlike surfaces in their slab's thickness and in how fully they're ended."], "members": [{"member": "SiH4", "note": "0.9 per nm²; no bond to the surface; the search also met a lower product of a reaction, at -3.95 eV in r²SCAN+rVV10; its class is unchecked against measurements", "r²SCAN+rVV10": -0.32, "rev-vdW-DF2": -0.25, "vdW-DF2": -0.35}, {"member": "H2S", "note": "0.9 per nm²; S bonded to the surface's Pt at 2.32 Å; its class is unchecked against measurements", "r²SCAN+rVV10": -1.25, "rev-vdW-DF2": -1.1, "vdW-DF2": -0.71, "RPBE": -0.46}, {"member": "HCl", "note": "0.9 per nm²; Cl bonded to the surface's Pt at 2.68 Å, hydrogen-bonded; the search also met a lower product of a reaction, at -1.02 eV in r²SCAN+rVV10; its class is unchecked against measurements", "r²SCAN+rVV10": -0.46, "rev-vdW-DF2": -0.36, "vdW-DF2": -0.28, "RPBE": -0.06}], "agreement": {"margin": 0.05, "all methods": {"on_each_member's_sign": {"agree": 3, "disagree": 0}, "on_each_pair's_order": {"agree": 2, "disagree": 1}}, "rev-vdW-DF2 against r²SCAN+rVV10": {"on_each_member's_sign": {"agree": 3, "disagree": 0}, "on_each_pair's_order": {"agree": 3, "disagree": 0}, "mean_difference": 0.107, "mean_absolute_difference_as_percent_of_the_mean_size": 15.8, "mean_absolute_difference_in_changes_between_members_as_percent_of_their_mean_size": 8.6}, "vdW-DF2 against r²SCAN+rVV10": {"on_each_member's_sign": {"agree": 3, "disagree": 0}, "on_each_pair's_order": {"agree": 2, "disagree": 1}, "mean_difference": 0.23, "mean_absolute_difference_as_percent_of_the_mean_size": 36.9, "mean_absolute_difference_in_changes_between_members_as_percent_of_their_mean_size": 61.3}, "RPBE against r²SCAN+rVV10": {"on_each_member's_sign": {"agree": 2, "disagree": 0}, "on_each_pair's_order": {"agree": 1, "disagree": 0}, "mean_difference": 0.595, "mean_absolute_difference_as_percent_of_the_mean_size": 69.6, "mean_absolute_difference_in_changes_between_members_as_percent_of_their_mean_size": 49.4}}}]}